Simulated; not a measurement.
{"series": "Adsorption of the hydrogen halides on Si₀.₅Ge₀.₅(100), with OH on each dimer's Si and H on its Ge, on alternate sides of the row", "what_changes": "the halogen", "about": "These values are gathered from the members' own records, and the series may have further members that aren't given here. A pair of members is compared in the methods that have both. The methods disagree on it if two put it in opposite orders, each by more than any stated margin, and it's otherwise too close to tell if one is within that margin. Signs are counted likewise. A percentage is null where the mean size is within the margin. Agreement between methods doesn't show that they're right.", "quantities": [{"quantity": "adsorption energy, in eV", "methods_and_checks": ["Plane-wave PAW DFT, with one adsorbate in a periodic slab's cell. A learned potential proposed the poses, r²SCAN+rVV10 relaxed the best, and the other functionals took its lowest structure, which they relaxed again on metals and left as it was elsewhere, so another form may be lower in them. Each value is for the lowest structure found in which the adsorbate stays whole, counted from the clean slab and the free adsorbate, and is negative for binding. A member that reacted in every start, or in effect in its lowest structure, is missing. Reactions weren't searched for and no barrier was calculated, so a member with no remark on a lower product may be only metastable too. Members can also differ in their cell, as each one's coverage shows, and unlike surfaces in their slab's thickness and in how fully they're ended."], "members": [{"member": "HF", "note": "0.8 per nm²; hydrogen-bonded; its class is unchecked against measurements", "r²SCAN+rVV10": -0.72, "rev-vdW-DF2": -0.67, "RPBE-D3": -0.56, "HSE06-D3": -0.66, "ωB97M-V": -0.67}, {"member": "HCl", "note": "0.8 per nm²; hydrogen-bonded; its class is unchecked against measurements", "r²SCAN+rVV10": -0.49, "rev-vdW-DF2": -0.48, "RPBE-D3": -0.43, "HSE06-D3": -0.52, "ωB97M-V": -0.44}, {"member": "HBr", "note": "0.8 per nm²; hydrogen-bonded; its class is unchecked against measurements", "r²SCAN+rVV10": -0.47, "rev-vdW-DF2": -0.45, "RPBE-D3": -0.42, "HSE06-D3": -0.52, "ωB97M-V": -0.4}], "agreement": {"margin": 0.05, "all methods": {"on_each_member's_sign": {"agree": 3, "disagree": 0}, "on_each_pair's_order": {"agree": 2, "disagree": 0, "too_close_to_tell": 1}}, "rev-vdW-DF2 against r²SCAN+rVV10": {"on_each_member's_sign": {"agree": 3, "disagree": 0}, "on_each_pair's_order": {"agree": 2, "disagree": 0, "too_close_to_tell": 1}, "mean_difference": 0.0267, "mean_absolute_difference_as_percent_of_the_mean_size": 4.8, "mean_absolute_difference_in_changes_between_members_as_percent_of_their_mean_size": 16.0}, "RPBE-D3 against r²SCAN+rVV10": {"on_each_member's_sign": {"agree": 3, "disagree": 0}, "on_each_pair's_order": {"agree": 2, "disagree": 0, "too_close_to_tell": 1}, "mean_difference": 0.09, "mean_absolute_difference_as_percent_of_the_mean_size": 16.1, "mean_absolute_difference_in_changes_between_members_as_percent_of_their_mean_size": 44.0}, "HSE06-D3 against r²SCAN+rVV10": {"on_each_member's_sign": {"agree": 3, "disagree": 0}, "on_each_pair's_order": {"agree": 2, "disagree": 0, "too_close_to_tell": 1}, "mean_difference": -0.00667, "mean_absolute_difference_as_percent_of_the_mean_size": 8.3, "mean_absolute_difference_in_changes_between_members_as_percent_of_their_mean_size": 44.0}, "ωB97M-V against r²SCAN+rVV10": {"on_each_member's_sign": {"agree": 3, "disagree": 0}, "on_each_pair's_order": {"agree": 2, "disagree": 0, "too_close_to_tell": 1}, "mean_difference": 0.0567, "mean_absolute_difference_as_percent_of_the_mean_size": 10.1, "mean_absolute_difference_in_changes_between_members_as_percent_of_their_mean_size": 8.0}}}]}